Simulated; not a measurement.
{"series": "Pairs of C on a site of Al with a defect on a site of O in α-Al2O3, at the charge 0", "what_changes": "the partner", "about": "These values are gathered from the members' own records, and the series may have further members that aren't given here. A pair of members is compared in the methods that have both. The methods disagree on it if two put it in opposite orders, each by more than any stated margin, and it's otherwise too close to tell if one is within that margin. Signs are counted likewise. A percentage is null where the mean size is within the margin. Agreement between methods doesn't show that they're right.", "quantities": [{"quantity": "the relaxation volume, in Å³", "methods_and_checks": ["Plane-wave PAW DFT, from supercells' stresses, with each method on its own lattice. Against measurements, and as a share of their mean size, HSE06 missed the volumes of 12 dopants in Si, Ge, GaAs and diamond by 20% on average, the pressure shifts of 16 levels in Si, Ge, GaAs and InP by 19%, and the traceless dipoles of 6 defects in Si and diamond by 26%, with every clear sign right. Most of those levels' shifts are largely the band's own. No other host was checked, and so no oxide or nitride."], "members": [{"member": "C on a site of O", "HSE06": 3.1, "DD-r²SCAN": 3.0, "r²SCAN": 3.0}, {"member": "Cl on a site of O", "HSE06": 11.9, "DD-r²SCAN": 11.5, "r²SCAN": 12.1}, {"member": "F on a site of O", "HSE06": 1.0, "DD-r²SCAN": 0.7, "r²SCAN": 1.0}, {"member": "N on a site of O", "HSE06": 0.9, "DD-r²SCAN": 0.8, "r²SCAN": 0.9}], "agreement": {"margin": 0.7, "all methods": {"on_each_member's_sign": {"agree": 3, "disagree": 0, "too_close_to_tell": 1}, "on_each_pair's_order": {"agree": 5, "disagree": 0, "too_close_to_tell": 1}}, "DD-r²SCAN against HSE06": {"on_each_member's_sign": {"agree": 3, "disagree": 0, "too_close_to_tell": 1}, "on_each_pair's_order": {"agree": 5, "disagree": 0, "too_close_to_tell": 1}, "mean_difference": -0.225, "mean_absolute_difference_as_percent_of_the_mean_size": 5.3, "mean_absolute_difference_in_changes_between_members_as_percent_of_their_mean_size": 3.1}, "r²SCAN against HSE06": {"on_each_member's_sign": {"agree": 4, "disagree": 0}, "on_each_pair's_order": {"agree": 5, "disagree": 0, "too_close_to_tell": 1}, "mean_difference": 0.025, "mean_absolute_difference_as_percent_of_the_mean_size": 1.8, "mean_absolute_difference_in_changes_between_members_as_percent_of_their_mean_size": 2.6}}}]}